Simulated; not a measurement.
{"series": "Adsorption of ammonia and the methylamines on hydroxylated monoclinic HfO₂(-111), with 2.3 terminal OH and 2.3 bridging OH per nm², beyond DFT", "what_changes": "the number of methyl groups", "about": "These values are gathered from the members' own records, and the series may have further members that aren't given here. A pair of members is compared in the methods that have both. The methods disagree on it if two put it in opposite orders, each by more than any stated margin, and it's otherwise too close to tell if one is within that margin. Signs are counted likewise. A percentage is null where the mean size is within the margin. Agreement between methods doesn't show that they're right.", "quantities": [{"quantity": "adsorption energy, in eV", "methods_and_checks": ["Plane-wave PAW DFT, with one adsorbate in a periodic slab's cell. A learned potential proposed the poses, r²SCAN+rVV10 relaxed the best, and the other functionals took its lowest structure, which they relaxed again on metals and left as it was elsewhere, so another form may be lower in them. Each value is for the lowest structure found in which the adsorbate stays whole, counted from the clean slab and the free adsorbate, and is negative for binding. A member that reacted in every start, or in effect in its lowest structure, is missing. Reactions weren't searched for and no barrier was calculated, so a member with no remark on a lower product may be only metastable too. Members can also differ in their cell, as each one's coverage shows, and unlike surfaces in their slab's thickness and in how fully they're ended. The methods beyond DFT are single points on r²SCAN+rVV10's structures. The RPA takes the whole slab and PBEsol's orbitals, and rSE adds renormalised single excitations. A CCSD(T)-corrected value is RPA+rSE's on the slab, or failing that r²SCAN+rVV10's, plus CCSD(T)'s difference from it on a capped cluster."], "members": [{"member": "NH3", "note": "0.8 per nm²; N bonded to the surface's Hf at 2.35 Å, hydrogen-bonded; in r²SCAN+rVV10 its class is unchecked against measurements; in RPA+rSE its class is unchecked against measurements", "RPA+rSE": -1.46, "RPA": -1.37, "r²SCAN+rVV10": -1.47, "rev-vdW-DF2": -1.32, "RPBE-D3": -1.26, "HSE06-D3": -1.44, "ωB97M-V": -1.49}, {"member": "MeNH2", "note": "0.8 per nm²; N bonded to the surface's Hf at 2.35 Å, hydrogen-bonded; in r²SCAN+rVV10 its class is unchecked against measurements; in RPA+rSE its class is unchecked against measurements", "RPA+rSE": -1.61, "RPA": -1.49, "r²SCAN+rVV10": -1.59, "rev-vdW-DF2": -1.44, "RPBE-D3": -1.39, "HSE06-D3": -1.59, "ωB97M-V": -1.63}, {"member": "HNMe2", "note": "0.8 per nm²; N bonded to the surface's Hf at 2.43 Å, hydrogen-bonded; in r²SCAN+rVV10 its class is unchecked against measurements; in RPA+rSE its class is unchecked against measurements", "RPA+rSE": -1.59, "RPA": -1.43, "r²SCAN+rVV10": -1.53, "rev-vdW-DF2": -1.35, "RPBE-D3": -1.34, "HSE06-D3": -1.54, "ωB97M-V": -1.59}], "agreement": {"margin": 0.05, "all methods": {"on_each_member's_sign": {"agree": 3, "disagree": 0}, "on_each_pair's_order": {"agree": 1, "disagree": 0, "too_close_to_tell": 2}}, "RPA against RPA+rSE": {"on_each_member's_sign": {"agree": 3, "disagree": 0}, "on_each_pair's_order": {"agree": 2, "disagree": 0, "too_close_to_tell": 1}, "mean_difference": 0.123, "mean_absolute_difference_as_percent_of_the_mean_size": 7.9, "mean_absolute_difference_in_changes_between_members_as_percent_of_their_mean_size": 46.7}, "r²SCAN+rVV10 against RPA+rSE": {"on_each_member's_sign": {"agree": 3, "disagree": 0}, "on_each_pair's_order": {"agree": 2, "disagree": 0, "too_close_to_tell": 1}, "mean_difference": 0.0233, "mean_absolute_difference_as_percent_of_the_mean_size": 1.9, "mean_absolute_difference_in_changes_between_members_as_percent_of_their_mean_size": 46.7}, "rev-vdW-DF2 against RPA+rSE": {"on_each_member's_sign": {"agree": 3, "disagree": 0}, "on_each_pair's_order": {"agree": 1, "disagree": 0, "too_close_to_tell": 2}, "mean_difference": 0.183, "mean_absolute_difference_as_percent_of_the_mean_size": 11.8, "mean_absolute_difference_in_changes_between_members_as_percent_of_their_mean_size": 66.7}, "RPBE-D3 against RPA+rSE": {"on_each_member's_sign": {"agree": 3, "disagree": 0}, "on_each_pair's_order": {"agree": 2, "disagree": 0, "too_close_to_tell": 1}, "mean_difference": 0.223, "mean_absolute_difference_as_percent_of_the_mean_size": 14.4, "mean_absolute_difference_in_changes_between_members_as_percent_of_their_mean_size": 33.3}, "HSE06-D3 against RPA+rSE": {"on_each_member's_sign": {"agree": 3, "disagree": 0}, "on_each_pair's_order": {"agree": 2, "disagree": 0, "too_close_to_tell": 1}, "mean_difference": 0.03, "mean_absolute_difference_as_percent_of_the_mean_size": 1.9, "mean_absolute_difference_in_changes_between_members_as_percent_of_their_mean_size": 20.0}, "ωB97M-V against RPA+rSE": {"on_each_member's_sign": {"agree": 3, "disagree": 0}, "on_each_pair's_order": {"agree": 2, "disagree": 0, "too_close_to_tell": 1}, "mean_difference": -0.0167, "mean_absolute_difference_as_percent_of_the_mean_size": 1.1, "mean_absolute_difference_in_changes_between_members_as_percent_of_their_mean_size": 20.0}}}]}